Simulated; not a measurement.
{"material": "Fm-3m PbSe(100) on F-43m CdTe(100)", "family": "junctions of semiconductors and insulators", "design": {"substrate": "CdTe", "film": "PbSe", "fit": 1}, "method": "One abrupt interface between two stoichiometric slabs in vacuum, at 0 K, with the film strained to the substrate. Indices are on the axes of each space group's standard setting. Each crystal was relaxed beforehand in r²SCAN+rVV10 in VASP. The learned potential PET-MAD ranked its faces and endings, and with D3 chose the arrangement, and but for magnetic metals and some other magnets set the film's thinning and inner displacements and each slab's far face, which DFT holds as they are. r²SCAN+rVV10 in our DFT code (PAW, 480 eV, dipole correction) relaxed up to 6 Å on each side of the interface, and the same atoms of each slab alone, for up to three pairs of endings. The values are those of the pair with the highest work of separation less the cost of its two cuts, which is the potential's. Band edges are those of the unstrained bulk crystals in HSE06, plus any spin–orbit shift, lined up by the atoms' potentials in each slab's middle, and followed to the interface along any field there. The spin–orbit shifts of PbSe are HSE06's own, on that build. They're how far the whole zone's edges move, against the mean potential, when the coupling is turned on. The spin–orbit shifts of CdTe are from r²SCAN in VASP.", "check_against_measurements": {"summary": "The valence offsets were compared with published measurements on 103 pairs, whatever face was measured, and the conduction offsets on 40, many of them derived from measured gaps. They were 0.91 and 0.93 eV off (root mean square). Half of the valence offsets were within 0.38 eV, but 19 missed by over 1 eV, and the worst by 3.9 eV. Sorted afterwards, those with a face that is said to be made neutral by a partly filled plane, or with a warning of a field, did no better than predicting no change, and those with a gap of over 6 eV were about 1.2 eV off. The work and the dipole are unchecked. About a fifth of the library was added after this comparison: most of its magnets, ordered alloys and semimetals, every crystal of over 24 atoms, and those with Pr, Nd or a noble gas.", "properties": {"valence offset": {"bar": "missed, with a mean error in a change of 0.92 eV, against a bar of 0.35 and 1.76 for predicting no change", "least_change_taken_as_resolved": "0.95 eV"}, "conduction offset": {"bar": "missed, with a mean error in a change of 0.70 eV, against a bar of 0.35 and 1.42 for predicting no change", "least_change_taken_as_resolved": "0.95 eV"}}}, "known_limit": "Our DFT code often warns that a k-mesh, which is shifted off Γ, lacks the crystal's symmetry. For 107 bulk crystals with that warning, the HSE06 gaps were within 0.1 eV of VASP's. Its effect on the slabs is untested.", "warnings": ["Nothing tests how far the two crystals would react in time, or whether this interface could be grown. Other faces, endings or oxygen contents can give very different values."], "caution": "Some of these results are doubtful; see the notes after them.", "substrate": {"formula": "CdTe", "space_group": "F-43m", "lattice_lengths_A": [6.527, 6.527, 6.527], "face": "(100)", "cells_in_the_ending": 2, "outer_planes_before_relaxing": "Cd, Te₂ at 1.6 Å", "on_the_relaxed_bare_face": "each element's outermost atom lies at a depth of 0.0 Å for Cd and 0.0 Å for Te", "hse06_gap_eV": 1.29, "r2scan_rvv10_gap_without_spin_orbit_coupling_eV": 1.17, "spin_orbit_coupling_included": true, "bare_ionisation_energy_eV": 5.3, "bare_electron_affinity_eV": 4.01}, "film": {"formula": "PbSe", "space_group": "Fm-3m", "lattice_lengths_A": [6.145, 6.145, 6.145], "face": "(100)", "cells_in_the_ending": 1, "outer_planes_before_relaxing": "PbSe, PbSe at 3.1 Å", "on_the_relaxed_bare_face": "each element's outermost atom lies at a depth of 0.0 Å for Pb and 1.0 Å for Se", "note": "The lattice lengths are the unstrained crystal's, and the bare levels the strained film's.", "hse06_gap_eV": 0.15, "r2scan_rvv10_gap_without_spin_orbit_coupling_eV": 0.57, "spin_orbit_coupling_included": true, "bare_ionisation_energy_eV": 3.99, "bare_electron_affinity_eV": 3.83}, "fit": "5 cells of PbSe(100) on 4 of CdTe(100), with [031] along [01-1], in 85.2 Å² and 136 atoms; the film is strained by −5.0% and −5.0% in the plane and +1.2% along its normal", "values": {"valence_offset_eV": 0.62, "conduction_offset_eV": -0.52, "work_of_separation_J_per_m2": 0.45, "shortest_distance_across_A": 2.77, "interface_dipole_eV": -0.7, "alignment": "straddling (type I), with the lower conduction edge in PbSe and the higher valence edge in PbSe"}, "standard_errors": {}, "definitions": {"valence_offset_eV": "The film's valence edge less the substrate's.", "conduction_offset_eV": "The film's conduction edge less the substrate's.", "work_of_separation_J_per_m2": "The energy to part the interface into two relaxed slabs, with the film still strained.", "shortest_distance_across_A": "The shortest distance between an atom of the substrate and one of the film.", "interface_dipole_eV": "How far joining raises the film's levels against the substrate's, from where a common vacuum level puts them."}, "search": ["the learned potential PET-MAD, with D3's dispersion, relaxed 32 placings of 2 pairs of endings, and has a work of separation of 0.46 J/m² for this one", "CdTe(100) is made neutral by a partly filled outer plane, and ends, before relaxing and in 2 cells of its face, in Cd, Te₂ at 1.6 Å", "PbSe ends, before relaxing and in one cell of its face, in PbSe, PbSe at 3.1 Å"], "other_endings": null, "bonding": "shortest distance across 2.77 Å (Se–Cd, the film's atom first); contacts within 1.17 times their covalent radii and 0.7 Å of both atoms' shortest: Se–Cd 2.3 per nm² at 2.77 Å", "structure": {"cell_A": [[0.0, 9.23, 0.0], [-9.23, 0.0, 0.0], [0.0, 0.0, 60.48]], "symbols": "Cd Te Te Cd Cd Te Te Cd Cd Te Te Cd Cd Te Te Cd Cd Te Te Cd Cd Te Te Cd Cd Te Te Cd Cd Te Te Cd Cd Te Te Cd Cd Te Te Cd Cd Te Te Cd Cd Te Te Cd Cd Te Te Cd Cd Te Te Cd Pb Se Pb Se Pb Se Pb Se Pb Se Pb Se Pb Se Pb Se Pb Se Pb Se Pb Se Pb Se Pb Se Pb Se Pb Se Pb Se Pb Se Pb Se Pb Se Pb Se Pb Se Pb Se Pb Se Pb Se Pb Se Pb Se Pb Se Pb Se Pb Se Pb Se Pb Se Pb Se Pb Se Pb Se Pb Se Pb Se Pb Se Pb Se Pb Se Pb Se", "substrate_atoms": 56, "positions_from_the_learned_potential_A": [[-6.93, 2.3, 7.78], [-0.32, 2.31, 7.81], [-8.91, 6.92, 7.81], [-4.61, 4.62, 9.49], [-9.23, 4.62, 9.49], [-6.92, 4.6, 11.14], [-2.31, 4.63, 11.14], [-2.31, 6.92, 12.76], [-2.31, 2.31, 12.76], [0.0, 2.31, 14.39], [-0.0, 6.92, 14.39], [-0.0, 0.0, 16.03], [0.0, 4.62, 16.03], [-6.92, 4.62, 17.66], [-2.31, 4.62, 17.66], [-2.31, 6.92, 19.29], [-2.31, 2.31, 19.29], [-0.0, 2.31, 20.92], [-0.0, 6.92, 20.92], [-0.0, 0.0, 22.55], [0.0, 4.62, 22.55], [-6.93, 4.64, 24.21], [-2.3, 4.63, 24.17], [-6.89, 2.3, 25.77], [-6.9, 6.91, 25.89], [-0.0, 2.32, 27.44], [-0.01, 7.5, 27.46], [-0.32, 4.92, 28.21], [-2.31, 6.92, 7.78], [-4.94, 6.93, 7.81], [-4.3, 2.31, 7.81], [-9.23, 0.0, 9.49], [-4.62, 0.0, 9.49], [-2.31, 9.22, 11.14], [-6.92, 0.01, 11.14], [-6.92, 2.31, 12.76], [-6.92, 6.92, 12.76], [-4.62, 6.92, 14.39], [-4.62, 2.31, 14.39], [-4.62, 4.62, 16.03], [-4.62, 0.0, 16.03], [-2.31, 0.0, 17.66], [-6.92, 0.0, 17.66], [-6.92, 2.31, 19.29], [-6.92, 6.92, 19.29], [-4.62, 6.92, 20.92], [-4.62, 2.31, 20.92], [-4.62, 4.62, 22.55], [-4.62, 0.0, 22.55], [-2.32, 0.0, 24.17], [-6.91, 9.2, 24.21], [-2.29, 6.93, 25.78], [-2.3, 2.32, 25.76], [-4.55, 6.37, 27.47], [-4.59, 2.32, 27.47], [-4.25, 8.95, 28.22], [-5.0, 3.25, 52.7], [-7.77, 4.18, 52.65], [-7.77, 4.18, 49.72], [-5.0, 3.25, 49.74], [-5.0, 3.26, 46.52], [-7.77, 4.18, 46.52], [-7.77, 4.18, 43.41], [-5.0, 3.26, 43.41], [-5.0, 3.26, 40.3], [-7.77, 4.18, 40.3], [-7.77, 4.18, 37.19], [-5.0, 3.26, 37.19], [-4.95, 3.28, 34.07], [-7.77, 4.15, 33.93], [-7.61, 4.09, 31.03], [-4.81, 3.22, 31.2], [-1.31, 5.1, 52.7], [-4.08, 6.03, 52.65], [-4.08, 6.02, 49.72], [-1.31, 5.1, 49.74], [-1.31, 5.1, 46.52], [-4.08, 6.03, 46.52], [-4.08, 6.03, 43.41], [-1.31, 5.1, 43.41], [-1.31, 5.1, 40.3], [-4.08, 6.03, 40.3], [-4.08, 6.03, 37.19], [-1.31, 5.1, 37.19], [-1.33, 5.06, 33.97], [-4.07, 6.06, 33.99], [-4.11, 6.01, 30.79], [-1.29, 4.97, 30.84], [-3.16, 8.79, 52.7], [-5.92, 0.49, 52.65], [-5.92, 0.48, 49.72], [-3.15, 8.79, 49.74], [-3.16, 8.79, 46.52], [-5.93, 0.49, 46.52], [-5.93, 0.49, 43.41], [-3.16, 8.79, 43.41], [-3.16, 8.79, 40.3], [-5.93, 0.49, 40.3], [-5.93, 0.49, 37.19], [-3.16, 8.79, 37.19], [-3.15, 8.83, 33.97], [-5.94, 0.5, 33.95], [-6.1, 0.55, 31.05], [-3.2, 8.89, 30.82], [-8.7, 1.41, 52.7], [-2.23, 2.33, 52.65], [-2.23, 2.33, 49.72], [-8.69, 1.41, 49.74], [-8.7, 1.41, 46.52], [-2.23, 2.33, 46.52], [-2.23, 2.33, 43.41], [-8.7, 1.41, 43.41], [-8.7, 1.41, 40.3], [-2.23, 2.33, 40.3], [-2.23, 2.33, 37.19], [-8.7, 1.41, 37.19], [-8.77, 1.37, 34.07], [-2.24, 2.33, 34.24], [-2.23, 2.31, 29.99], [-8.9, 1.42, 31.19], [-6.85, 6.95, 52.7], [-0.39, 7.87, 52.65], [-0.38, 7.87, 49.72], [-6.84, 6.95, 49.74], [-6.85, 6.95, 46.52], [-0.39, 7.87, 46.52], [-0.39, 7.87, 43.41], [-6.85, 6.95, 43.41], [-6.85, 6.95, 40.3], [-0.39, 7.87, 40.3], [-0.39, 7.87, 37.19], [-6.85, 6.95, 37.19], [-6.86, 6.94, 34.01], [-0.41, 7.83, 34.0], [-0.38, 7.85, 30.78], [-6.86, 6.94, 31.08]], "relaxed_positions_A": [[-6.93, 2.3, 7.78], [-0.32, 2.31, 7.81], [-8.91, 6.92, 7.81], [-4.61, 4.62, 9.49], [-9.23, 4.62, 9.49], [-6.92, 4.6, 11.14], [-2.31, 4.63, 11.14], [-2.31, 6.92, 12.76], [-2.31, 2.31, 12.76], [0.0, 2.31, 14.39], [0.0, 6.92, 14.39], [0.0, 0.0, 16.03], [0.0, 4.62, 16.03], [-6.92, 4.62, 17.66], [-2.31, 4.62, 17.66], [-2.31, 6.92, 19.29], [-2.31, 2.31, 19.29], [0.0, 2.31, 20.92], [0.0, 6.92, 20.92], [0.0, 0.0, 22.55], [0.0, 4.62, 22.55], [-6.93, 4.64, 24.2], [-2.3, 4.64, 24.16], [-6.9, 2.31, 25.78], [-6.9, 6.92, 25.9], [-0.01, 2.29, 27.45], [-0.01, 7.47, 27.47], [-0.35, 4.89, 28.24], [-2.31, 6.92, 7.78], [-4.94, 6.93, 7.81], [-4.3, 2.31, 7.81], [-9.23, 0.0, 9.49], [-4.62, 0.0, 9.49], [-2.31, 9.22, 11.14], [-6.92, 0.01, 11.14], [-6.92, 2.31, 12.76], [-6.92, 6.92, 12.76], [-4.62, 6.92, 14.39], [-4.62, 2.31, 14.39], [-4.62, 4.62, 16.03], [-4.62, 0.0, 16.03], [-2.31, 0.0, 17.66], [-6.92, 0.0, 17.66], [-6.92, 2.31, 19.29], [-6.92, 6.92, 19.29], [-4.62, 6.92, 20.92], [-4.62, 2.31, 20.92], [-4.62, 4.62, 22.55], [-4.62, 0.0, 22.55], [-2.32, -0.01, 24.16], [-6.91, 9.2, 24.2], [-2.29, 6.93, 25.81], [-2.3, 2.31, 25.75], [-4.57, 6.39, 27.48], [-4.58, 2.34, 27.47], [-4.22, 8.97, 28.24], [-5.02, 3.24, 52.67], [-7.78, 4.17, 52.62], [-7.78, 4.17, 49.68], [-5.01, 3.24, 49.71], [-5.02, 3.25, 46.48], [-7.78, 4.17, 46.48], [-7.78, 4.17, 43.38], [-5.02, 3.25, 43.38], [-5.02, 3.25, 40.27], [-7.78, 4.17, 40.27], [-7.78, 4.17, 37.16], [-5.02, 3.25, 37.16], [-4.95, 3.27, 34.07], [-7.78, 4.16, 33.94], [-7.64, 4.1, 31.04], [-4.84, 3.22, 31.17], [-1.32, 5.09, 52.67], [-4.09, 6.02, 52.62], [-4.09, 6.01, 49.68], [-1.32, 5.09, 49.71], [-1.32, 5.09, 46.48], [-4.09, 6.02, 46.48], [-4.09, 6.02, 43.38], [-1.32, 5.09, 43.38], [-1.32, 5.09, 40.27], [-4.09, 6.02, 40.27], [-4.09, 6.02, 37.16], [-1.32, 5.09, 37.16], [-1.34, 5.06, 34.02], [-4.07, 6.06, 33.97], [-4.11, 6.01, 30.87], [-1.3, 4.99, 30.83], [-3.17, 8.78, 52.67], [-5.94, 0.48, 52.62], [-5.94, 0.47, 49.68], [-3.16, 8.78, 49.71], [-3.17, 8.78, 46.48], [-5.94, 0.48, 46.48], [-5.94, 0.48, 43.38], [-3.17, 8.78, 43.38], [-3.17, 8.78, 40.27], [-5.94, 0.48, 40.27], [-5.94, 0.48, 37.16], [-3.17, 8.78, 37.16], [-3.16, 8.83, 34.02], [-5.95, 0.49, 33.96], [-6.08, 0.55, 31.06], [-3.21, 8.88, 30.82], [-8.71, 1.4, 52.67], [-2.24, 2.32, 52.62], [-2.24, 2.32, 49.68], [-8.7, 1.4, 49.71], [-8.71, 1.4, 46.48], [-2.25, 2.32, 46.48], [-2.25, 2.32, 43.38], [-8.71, 1.4, 43.38], [-8.71, 1.4, 40.27], [-2.25, 2.32, 40.27], [-2.25, 2.32, 37.16], [-8.71, 1.4, 37.16], [-8.77, 1.38, 34.06], [-2.25, 2.33, 34.14], [-2.25, 2.32, 30.07], [-8.89, 1.42, 31.16], [-6.86, 6.94, 52.67], [-0.4, 7.86, 52.62], [-0.4, 7.86, 49.68], [-6.86, 6.94, 49.71], [-6.86, 6.94, 46.48], [-0.4, 7.86, 46.48], [-0.4, 7.86, 43.38], [-6.86, 6.94, 43.38], [-6.86, 6.94, 40.27], [-0.4, 7.86, 40.27], [-0.4, 7.86, 37.16], [-6.86, 6.94, 37.16], [-6.86, 6.94, 33.99], [-0.42, 7.82, 33.97], [-0.39, 7.86, 30.87], [-6.87, 6.94, 31.01]], "largest_force_eV_per_A": 0.038}, "notes_on_the_results": {"warnings": ["CdTe's bare levels, and so the dipole, are those of its partly filled plane, and may be far from a real surface's. So may the line-up, where the crystals hardly bond.", "In the slab of PbSe, the elements' potentials have shifted from the bulk's by amounts that differ by 0.33 eV, and their mean places its edges.", "Spin–orbit coupling may close or invert PbSe's gap, so its edges may be out by a few tenths of an eV.", "Alone, the slab of CdTe has rearranged, moving an atom of Cd by 1.5 Å. Its bare levels are that slab's, and the work is measured against it.", "The comparison with measurements had no search of the whole zone, and took every spin–orbit shift from r²SCAN, so it doesn't test how the edges of PbSe are found here."], "why_null": "Values of other_endings that aren't known to be sound are left out."}, "run_times": ["structure search with the learned potential PET-MAD and D3 (136 atoms): 207 s on 16 vCPUs (AMD EPYC).", "r²SCAN+rVV10 potentials and edges of a bulk crystal in our DFT code, 2 runs (2 atoms): 4 s each on 16 vCPUs (AMD EPYC).", "HSE06 band edges of a bulk crystal in our DFT code, 2 runs (2 atoms): 6 to 9 s each on 16 vCPUs (AMD EPYC).", "r²SCAN+rVV10 relaxation of a slab in our DFT code, 5 runs (56 to 136 atoms): 58 to 1,801 s each on 16 vCPUs (AMD EPYC, Intel Xeon).", "r²SCAN+rVV10 single point of a slab in our DFT code, 5 runs (56 to 136 atoms): 36 to 285 s each on 16 vCPUs (AMD EPYC, Intel Xeon).", "HSE06 band edges of CdTe, at listed points and over the zone, in our DFT code (2 atoms): 10 s on 16 vCPUs (AMD EPYC).", "HSE06 band edges of PbSe, at listed points and over the zone, in our DFT code (2 atoms): 9 s on 16 vCPUs (Intel Xeon).", "HSE06 band edges of PbSe over the zone, without and with spin–orbit coupling, each started from r²SCAN, in our DFT code (2 atoms): 41 s on 16 vCPUs (Intel Xeon)."]}